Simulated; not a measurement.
{"series": "Thermal ALD on Rh(100) from Rh(CH2CHCH2)3", "what_changes": "the co-reactant", "about": "These values are gathered from the members' own records, and the series may have further members that aren't given here. A pair of members is compared in the methods that have both. The methods disagree on it if two put it in opposite orders, each by more than any stated margin, and it's otherwise too close to tell if one is within that margin. Signs are counted likewise. A percentage is null where the mean size is within the margin. Agreement between methods doesn't show that they're right.", "quantities": [{"quantity": "the lowest temperature at which the film grows, limited or not, in K", "methods_and_checks": ["Our own mean-field simulations of thermal ALD on one face of the film, every 25 °C from 50 to 650 °C, with rate constants from plane-wave DFT: rev-vdW-DF2's structures and vibrations, and each functional's single points. Doses are 10 Pa of the precursor for 2 s and 100 Pa of each co-reactant for 10 s. optB88-vdW is close kin to rev-vdW-DF2, and RPBE has no dispersion, which can give a molecule a false barrier to landing. The model has only the film's own surface and buries free carbon only where a quantity says so, so it can miss the decomposition that ends a real window. It assumes that by-products never return, so that an uphill cycle can run, that a dose of Si or B limits itself, and that just one layer of a compound film can react in a cycle, and mixes freely. It also assumes that H and a co-reactant's own species don't crowd the precursor's, though in DFT's layers they do. Many windows rest on that, so a note gives rev-vdW-DF2's value with shared crowding where it differs. Each cycle has its own list of steps, whose choice can change a carbon-bearing precursor's growth hundreds of times, and decide whether there is any. A full layer can jam, since a step's products need their whole size in it, which can give a false lack of growth. Growth can be very sensitive to those sizes: making one residue 7% smaller cut one cycle's a hundredfold, and giving fragments that differ only in H their own sizes, in place of one, moved some onsets by over 200 K, in several functionals alike. Growth counts as the film's where it's near its composition, the precursor doesn't go on depositing with its residues, and no one foreign solid stays favoured, with over one atom a nm² of its foreign elements on the face, through all the doses (in unlimited growth, the precursor's) of the last cycle, or of most of the last ones where they swing. One usually is after some dose, so a real film may be impure. Growth doesn't count as self-limited where a longer dose of the precursor, or of a co-reactant with Al or Zn, was found to raise the deposit steeply, to several layers. All four functionals put every checked deposition from a halide, a carbonyl or RuO4 too far uphill, by about half of its enthalpy's mean size, so a lack of growth, or etching, may be false even where they agree. This model missed our pass mark against published processes (70% of each outcome right, and temperatures within 50 K, better than guessing their median and 75% in order). So did an earlier version, whose cases guided its changes. It ran at its own doses, on flat faces, and is fitted to no case, but wasn't built blind to any. Growth counted, self-limited or not, at any temperature that the paper tried, unless one foreign solid stayed favoured. The figures are rev-vdW-DF2's. Its new cases are too few for a pass. Of 6 processes that grew the metal, it grew it in 3, but all of those are just old cases with one more dose. In 6 that grew an oxide or a nitride, it grew no metal, but nothing else either. For 7 precursors, its temperatures of decomposition were a mean 219 K from the published ones (42% of the absolute temperature; +162 K with its sign), or 120 K (23%; +40 K) if their carbon can become graphite, against 85 K for guessing their median. Many of the published ones are only upper bounds, and one is disputed. On the old cases, which are no test of the changes, it grew the metal in 19 of the 24 that did (RPBE in 4, and rev-vdW-DF2 in 2 if every adsorbate crowds every other), and wrongly in 3 of the 11 that didn't. It was off by 78 K (16%; +58 K) in 18 lowest reported temperatures of growth, against 47 K for guessing, and by 267 K (50%; +255 K) in 8 of decomposition, or 126 K (24%; +37 K) with graphite, against 86 K. Temperatures outside 50 to 650 °C count as those ends, and without graphite 9 of the 15 precursors didn't decompose below 650 °C. Most of the processes that grew the metal burn the ligands of Ru, Rh or Ir, and none confirms the model's growth from a chloride, or of a silicide or an aluminide. The model also missed our pass mark on published processes for Co, Cu, Ni, Pt, W and four nitrides, with no silicide or aluminide among them. They were listed beforehand, but the model was then changed after runs on closely related cycles, and a few weren't calculated. In rev-vdW-DF2 it grew the metal in 13 of 15 that did (7 if every adsorbate crowds every other, and 4 in RPBE), though two of those were only a Cu precursor's own decomposition. The count stayed at 13 until more of nitrogen's steps were added, which made it 14, but that came after these results had been seen, so the gain is no test. It grew the metal in just 2 of 12 more that had been set aside as poorer tests. It grew a conducting nitride in 2 of 10 that did, and only from 450 °C. Of 28 that gave an oxide, another nitride or nothing, it wrongly grew the conductor in 11 (4 with that crowding), and nothing in 14. With O₂ or O₃ as the only co-reactant, all 12 processes of Co, Cu, Ni and W really gave oxides, but it gave the metal in 7. It was off by a mean 122 K (23% of the absolute temperature; +89 K with its sign) in 11 lowest reported temperatures of growth, most of all on the nitrides, against 79 K for guessing their median. In 11 temperatures of decomposition, many only bounds and none on Cu or Ni, it was off by 264 K (51%; +264 K), or 135 K (26%; +84 K) with graphite, against 66 K. Those figures count as 650 °C the 2 that didn't grow below that, and the 7 that didn't decompose (1 with graphite)."], "members": [{"member": "CH3OH", "note": "None up to 923 K in rev-vdW-DF2, r²SCAN+rVV10, optB88-vdW and RPBE. As the precursor lands, a ligand already lets go of much of its hold on the metal, so its binding includes that, and its first barriers aren't those of the whole molecule. Whether a search finds such a form is partly chance, and can make similar precursors' binding differ by over 2 eV. The precursor's carbon has no sink in the model's main runs, so any that stays shuts the face, and limits the growth by assumption. A lack of deposition by the precursor alone, or a window's upper end, is therefore no sign that it's stable. In the other limit, if its carbon can also become graphite with no barrier, which may be too easy, the precursor alone first goes on depositing at 200 °C in rev-vdW-DF2. Only bare C atoms and chains become graphite, so any other fragments can jam the face, and delay that by over 100 K. Near or below the simulated amounts of C*, DFT's layers rebuild the face or react, so their saturation is unsure, and a real face may go on reacting."}, {"member": "H2", "note": "None up to 923 K in RPBE. Perhaps lower in rev-vdW-DF2, r²SCAN+rVV10 and optB88-vdW. With shared crowding, 773 K. At 250 °C rev-vdW-DF2 favours solid C after Rh(CH2CHCH2)3, by 0.79 eV an atom. The model keeps such atoms on top, for another dose to remove, so a real film may be less pure, or that solid. As the precursor lands, a ligand already lets go of much of its hold on the metal, so its binding includes that, and its first barriers aren't those of the whole molecule. Whether a search finds such a form is partly chance, and can make similar precursors' binding differ by over 2 eV. The precursor's carbon has no sink in the model's main runs, so any that stays shuts the face, and limits the growth by assumption. A lack of deposition by the precursor alone, or a window's upper end, is therefore no sign that it's stable. In the other limit, if its carbon can also become graphite with no barrier, which may be too easy, the precursor alone first goes on depositing at 200 °C in rev-vdW-DF2. Only bare C atoms and chains become graphite, so any other fragments can jam the face, and delay that by over 100 K. Near or below the simulated amounts of C*, DFT's layers rebuild the face or react, so their saturation is unsure, and a real face may go on reacting.", "rev-vdW-DF2": 323.0, "r²SCAN+rVV10": 323.0, "optB88-vdW": 323.0}, {"member": "H2O", "note": "With shared crowding, none. The cycles already deposit from 473 K in rev-vdW-DF2 (solid C), 523 K in r²SCAN+rVV10 (solid C), 473 K in optB88-vdW (solid C) and 548 K in RPBE (solid C), and only the favouring of that solid keeps this from counting. How much of it would form wasn't calculated. At 325 °C rev-vdW-DF2 favours solid C after Rh(CH2CHCH2)3, by 0.73 eV an atom. The model keeps such atoms on top, for another dose to remove, so a real film may be less pure, or that solid. As the precursor lands, a ligand already lets go of much of its hold on the metal, so its binding includes that, and its first barriers aren't those of the whole molecule. Whether a search finds such a form is partly chance, and can make similar precursors' binding differ by over 2 eV. The precursor's carbon has no sink in the model's main runs, so any that stays shuts the face, and limits the growth by assumption. A lack of deposition by the precursor alone, or a window's upper end, is therefore no sign that it's stable. In the other limit, if its carbon can also become graphite with no barrier, which may be too easy, the precursor alone first goes on depositing at 200 °C in rev-vdW-DF2. Only bare C atoms and chains become graphite, so any other fragments can jam the face, and delay that by over 100 K. Near or below the simulated amounts of C* and O*, DFT's layers rebuild the face or react, so their saturation is unsure, and a real face may go on reacting.", "rev-vdW-DF2": 498.0, "r²SCAN+rVV10": 548.0, "optB88-vdW": 498.0, "RPBE": 573.0}, {"member": "HCOOH", "note": "With shared crowding, none. The cycles already deposit from 648 K in rev-vdW-DF2 (solid C), 623 K in r²SCAN+rVV10 (solid C) and 598 K in optB88-vdW (solid C), and only the favouring of that solid keeps this from counting. How much of it would form wasn't calculated. At 400 °C, in most or all of the last cycles, rev-vdW-DF2 favours solid C after Rh(CH2CHCH2)3, by 0.96 eV an atom. The model keeps such atoms on top, for another dose to remove, so a real film may be less pure, or that solid. As the precursor lands, a ligand already lets go of much of its hold on the metal, so its binding includes that, and its first barriers aren't those of the whole molecule. Whether a search finds such a form is partly chance, and can make similar precursors' binding differ by over 2 eV. The precursor's carbon has no sink in the model's main runs, so any that stays shuts the face, and limits the growth by assumption. A lack of deposition by the precursor alone, or a window's upper end, is therefore no sign that it's stable. In the other limit, if its carbon can also become graphite with no barrier, which may be too easy, the precursor alone first goes on depositing at 200 °C in rev-vdW-DF2. Only bare C atoms and chains become graphite, so any other fragments can jam the face, and delay that by over 100 K. At 325 to 400 °C in rev-vdW-DF2; 350 to 375 °C in optB88-vdW the cycles don't settle, but swing, and their mean is given. Such swings need the model's uniform layer, and may not be real. Near or below the simulated amounts of C*, DFT's layers rebuild the face or react, so their saturation is unsure, and a real face may go on reacting.", "rev-vdW-DF2": 673.0, "r²SCAN+rVV10": 723.0, "optB88-vdW": 698.0, "RPBE": 873.0}, {"member": "N2H4", "note": "With shared crowding, 773 K. The cycles already deposit from 648 K in rev-vdW-DF2 (solid C), 623 K in r²SCAN+rVV10 (solid C) and 648 K in optB88-vdW (solid C), and only the favouring of that solid keeps this from counting. How much of it would form wasn't calculated. As the precursor lands, a ligand already lets go of much of its hold on the metal, so its binding includes that, and its first barriers aren't those of the whole molecule. Whether a search finds such a form is partly chance, and can make similar precursors' binding differ by over 2 eV. The precursor's carbon has no sink in the model's main runs, so any that stays shuts the face, and limits the growth by assumption. A lack of deposition by the precursor alone, or a window's upper end, is therefore no sign that it's stable. In the other limit, if its carbon can also become graphite with no barrier, which may be too easy, the precursor alone first goes on depositing at 200 °C in rev-vdW-DF2. Only bare C atoms and chains become graphite, so any other fragments can jam the face, and delay that by over 100 K. Near or below the simulated amounts of C*, DFT's layers rebuild the face or react, so their saturation is unsure, and a real face may go on reacting.", "rev-vdW-DF2": 698.0, "r²SCAN+rVV10": 723.0, "optB88-vdW": 698.0, "RPBE": 748.0}, {"member": "NH3", "note": "With shared crowding, none. The cycles already deposit from 723 K in rev-vdW-DF2 (solid C), 723 K in r²SCAN+rVV10 (solid C) and 723 K in optB88-vdW (solid C), and only the favouring of that solid keeps this from counting. How much of it would form wasn't calculated. As the precursor lands, a ligand already lets go of much of its hold on the metal, so its binding includes that, and its first barriers aren't those of the whole molecule. Whether a search finds such a form is partly chance, and can make similar precursors' binding differ by over 2 eV. The precursor's carbon has no sink in the model's main runs, so any that stays shuts the face, and limits the growth by assumption. A lack of deposition by the precursor alone, or a window's upper end, is therefore no sign that it's stable. In the other limit, if its carbon can also become graphite with no barrier, which may be too easy, the precursor alone first goes on depositing at 200 °C in rev-vdW-DF2. Only bare C atoms and chains become graphite, so any other fragments can jam the face, and delay that by over 100 K. Near or below the simulated amounts of C* and N*, DFT's layers rebuild the face or react, so their saturation is unsure, and a real face may go on reacting.", "rev-vdW-DF2": 748.0, "r²SCAN+rVV10": 773.0, "optB88-vdW": 798.0, "RPBE": 848.0}, {"member": "O2", "note": "Perhaps lower in rev-vdW-DF2, r²SCAN+rVV10 and optB88-vdW. With shared crowding, 623 K. The cycles already deposit from 348 K in RPBE (solid C), and only the favouring of that solid keeps this from counting. How much of it would form wasn't calculated. At 225 °C rev-vdW-DF2 favours solid C after Rh(CH2CHCH2)3, by 0.74 eV an atom; and RhO2 after O2, by 0.50 eV an atom. The model keeps such atoms on top, for another dose to remove, so a real film may be less pure, or that solid. As the precursor lands, a ligand already lets go of much of its hold on the metal, so its binding includes that, and its first barriers aren't those of the whole molecule. Whether a search finds such a form is partly chance, and can make similar precursors' binding differ by over 2 eV. The precursor's carbon has no sink in the model's main runs, so any that stays shuts the face, and limits the growth by assumption. A lack of deposition by the precursor alone, or a window's upper end, is therefore no sign that it's stable. In the other limit, if its carbon can also become graphite with no barrier, which may be too easy, the precursor alone first goes on depositing at 200 °C in rev-vdW-DF2. Only bare C atoms and chains become graphite, so any other fragments can jam the face, and delay that by over 100 K. RhO2 leaves as fast as its vapour pressure in the model allows at 350 to 425 °C in RPBE. That rate is an upper bound, and the pressure can be several powers of ten off, so any etching, onset or end of growth there is unsure. Up to 400 °C the film is etched as RhO2 in only some functionals (400 °C in RPBE), so that may be their error. At 400 °C that gas's vapour pressure is about 1e-16 Pa in rev-vdW-DF2, 1e-21 Pa in r²SCAN+rVV10, 1e-17 Pa in optB88-vdW and 1e-4 Pa in RPBE. Near or below the simulated amounts of C* and O*, DFT's layers rebuild the face or react, so their saturation is unsure, and a real face may go on reacting.", "rev-vdW-DF2": 323.0, "r²SCAN+rVV10": 323.0, "optB88-vdW": 323.0, "RPBE": 373.0}, {"member": "O2 and then H2", "note": "Perhaps lower in rev-vdW-DF2, r²SCAN+rVV10 and optB88-vdW. At 225 °C rev-vdW-DF2 favours solid C after Rh(CH2CHCH2)3, by 0.76 eV an atom; and RhO2 after O2, by 0.50 eV an atom. The model keeps such atoms on top, for another dose to remove, so a real film may be less pure, or that solid. As the precursor lands, a ligand already lets go of much of its hold on the metal, so its binding includes that, and its first barriers aren't those of the whole molecule. Whether a search finds such a form is partly chance, and can make similar precursors' binding differ by over 2 eV. The precursor's carbon has no sink in the model's main runs, so any that stays shuts the face, and limits the growth by assumption. A lack of deposition by the precursor alone, or a window's upper end, is therefore no sign that it's stable. In the other limit, if its carbon can also become graphite with no barrier, which may be too easy, the precursor alone first goes on depositing at 200 °C in rev-vdW-DF2. Only bare C atoms and chains become graphite, so any other fragments can jam the face, and delay that by over 100 K. RhO2 leaves as fast as its vapour pressure in the model allows at 350 to 425 °C in RPBE. That rate is an upper bound, and the pressure can be several powers of ten off, so any etching, onset or end of growth there is unsure. Up to 400 °C the film is etched as RhO2 in only some functionals (400 °C in RPBE), so that may be their error. At 400 °C that gas's vapour pressure is about 1e-16 Pa in rev-vdW-DF2, 1e-21 Pa in r²SCAN+rVV10, 1e-17 Pa in optB88-vdW and 1e-4 Pa in RPBE. Near or below the simulated amounts of C* and O*, DFT's layers rebuild the face or react, so their saturation is unsure, and a real face may go on reacting.", "rev-vdW-DF2": 323.0, "r²SCAN+rVV10": 323.0, "optB88-vdW": 323.0, "RPBE": 348.0}, {"member": "O3", "note": "Perhaps lower in rev-vdW-DF2, r²SCAN+rVV10 and optB88-vdW. With shared crowding, 623 K. The cycles already deposit from 348 K in RPBE (solid C), and only the favouring of that solid keeps this from counting. How much of it would form wasn't calculated. At 225 °C rev-vdW-DF2 favours solid C after Rh(CH2CHCH2)3, by 0.74 eV an atom; and RhO2 after O3, by 0.50 eV an atom. The model keeps such atoms on top, for another dose to remove, so a real film may be less pure, or that solid. As the precursor lands, a ligand already lets go of much of its hold on the metal, so its binding includes that, and its first barriers aren't those of the whole molecule. Whether a search finds such a form is partly chance, and can make similar precursors' binding differ by over 2 eV. The precursor's carbon has no sink in the model's main runs, so any that stays shuts the face, and limits the growth by assumption. A lack of deposition by the precursor alone, or a window's upper end, is therefore no sign that it's stable. In the other limit, if its carbon can also become graphite with no barrier, which may be too easy, the precursor alone first goes on depositing at 200 °C in rev-vdW-DF2. Only bare C atoms and chains become graphite, so any other fragments can jam the face, and delay that by over 100 K. RhO2 leaves as fast as its vapour pressure in the model allows at 350 to 450 °C in RPBE. That rate is an upper bound, and the pressure can be several powers of ten off, so any etching, onset or end of growth there is unsure. Up to 400 °C the film is etched as RhO2 in only some functionals (400 °C in RPBE), so that may be their error. At 400 °C that gas's vapour pressure is about 1e-16 Pa in rev-vdW-DF2, 1e-21 Pa in r²SCAN+rVV10, 1e-17 Pa in optB88-vdW and 1e-4 Pa in RPBE. Near or below the simulated amounts of C* and O*, DFT's layers rebuild the face or react, so their saturation is unsure, and a real face may go on reacting.", "rev-vdW-DF2": 323.0, "r²SCAN+rVV10": 323.0, "optB88-vdW": 323.0, "RPBE": 373.0}, {"member": "O3 and then H2", "note": "Perhaps lower in rev-vdW-DF2, r²SCAN+rVV10 and optB88-vdW. At 225 °C rev-vdW-DF2 favours solid C after Rh(CH2CHCH2)3, by 0.76 eV an atom; and RhO2 after O3, by 0.50 eV an atom. The model keeps such atoms on top, for another dose to remove, so a real film may be less pure, or that solid. As the precursor lands, a ligand already lets go of much of its hold on the metal, so its binding includes that, and its first barriers aren't those of the whole molecule. Whether a search finds such a form is partly chance, and can make similar precursors' binding differ by over 2 eV. The precursor's carbon has no sink in the model's main runs, so any that stays shuts the face, and limits the growth by assumption. A lack of deposition by the precursor alone, or a window's upper end, is therefore no sign that it's stable. In the other limit, if its carbon can also become graphite with no barrier, which may be too easy, the precursor alone first goes on depositing at 200 °C in rev-vdW-DF2. Only bare C atoms and chains become graphite, so any other fragments can jam the face, and delay that by over 100 K. RhO2 leaves as fast as its vapour pressure in the model allows at 350 to 450 °C in RPBE. That rate is an upper bound, and the pressure can be several powers of ten off, so any etching, onset or end of growth there is unsure. Up to 400 °C the film is etched as RhO2 in only some functionals (400 °C in RPBE), so that may be their error. At 400 °C that gas's vapour pressure is about 1e-16 Pa in rev-vdW-DF2, 1e-21 Pa in r²SCAN+rVV10, 1e-17 Pa in optB88-vdW and 1e-4 Pa in RPBE. Near or below the simulated amounts of C* and O*, DFT's layers rebuild the face or react, so their saturation is unsure, and a real face may go on reacting.", "rev-vdW-DF2": 323.0, "r²SCAN+rVV10": 323.0, "optB88-vdW": 323.0, "RPBE": 348.0}], "agreement": {"margin": 25.0, "all methods but RPBE": {"on_each_member's_sign": {"agree": 9, "disagree": 0}, "on_each_pair's_order": {"agree": 25, "disagree": 0, "too_close_to_tell": 11}}, "all methods": {"on_each_member's_sign": {"agree": 9, "disagree": 0}, "on_each_pair's_order": {"agree": 24, "disagree": 0, "too_close_to_tell": 12}}, "r²SCAN+rVV10 against rev-vdW-DF2": {"on_each_member's_sign": {"agree": 9, "disagree": 0}, "on_each_pair's_order": {"agree": 25, "disagree": 0, "too_close_to_tell": 11}, "mean_difference": 16.7, "mean_absolute_difference_as_percent_of_the_mean_size": 3.5, "mean_absolute_difference_in_changes_between_members_as_percent_of_their_mean_size": 11.5}, "optB88-vdW against rev-vdW-DF2": {"on_each_member's_sign": {"agree": 9, "disagree": 0}, "on_each_pair's_order": {"agree": 25, "disagree": 0, "too_close_to_tell": 11}, "mean_difference": 8.33, "mean_absolute_difference_as_percent_of_the_mean_size": 1.8, "mean_absolute_difference_in_changes_between_members_as_percent_of_their_mean_size": 7.4}, "RPBE against rev-vdW-DF2": {"on_each_member's_sign": {"agree": 8, "disagree": 0}, "on_each_pair's_order": {"agree": 20, "disagree": 0, "too_close_to_tell": 8}, "mean_difference": 71.9, "mean_absolute_difference_as_percent_of_the_mean_size": 14.7, "mean_absolute_difference_in_changes_between_members_as_percent_of_their_mean_size": 27.6}}}, {"quantity": "the width of the film's window of self-limited growth up to 400 °C, in K (25 for each temperature in it)", "methods_and_checks": ["Our own mean-field simulations of thermal ALD on one face of the film, every 25 °C from 50 to 650 °C, with rate constants from plane-wave DFT: rev-vdW-DF2's structures and vibrations, and each functional's single points. Doses are 10 Pa of the precursor for 2 s and 100 Pa of each co-reactant for 10 s. optB88-vdW is close kin to rev-vdW-DF2, and RPBE has no dispersion, which can give a molecule a false barrier to landing. The model has only the film's own surface and buries free carbon only where a quantity says so, so it can miss the decomposition that ends a real window. It assumes that by-products never return, so that an uphill cycle can run, that a dose of Si or B limits itself, and that just one layer of a compound film can react in a cycle, and mixes freely. It also assumes that H and a co-reactant's own species don't crowd the precursor's, though in DFT's layers they do. Many windows rest on that, so a note gives rev-vdW-DF2's value with shared crowding where it differs. Each cycle has its own list of steps, whose choice can change a carbon-bearing precursor's growth hundreds of times, and decide whether there is any. A full layer can jam, since a step's products need their whole size in it, which can give a false lack of growth. Growth can be very sensitive to those sizes: making one residue 7% smaller cut one cycle's a hundredfold, and giving fragments that differ only in H their own sizes, in place of one, moved some onsets by over 200 K, in several functionals alike. Growth counts as the film's where it's near its composition, the precursor doesn't go on depositing with its residues, and no one foreign solid stays favoured, with over one atom a nm² of its foreign elements on the face, through all the doses (in unlimited growth, the precursor's) of the last cycle, or of most of the last ones where they swing. One usually is after some dose, so a real film may be impure. Growth doesn't count as self-limited where a longer dose of the precursor, or of a co-reactant with Al or Zn, was found to raise the deposit steeply, to several layers. All four functionals put every checked deposition from a halide, a carbonyl or RuO4 too far uphill, by about half of its enthalpy's mean size, so a lack of growth, or etching, may be false even where they agree. This model missed our pass mark against published processes (70% of each outcome right, and temperatures within 50 K, better than guessing their median and 75% in order). So did an earlier version, whose cases guided its changes. It ran at its own doses, on flat faces, and is fitted to no case, but wasn't built blind to any. Growth counted, self-limited or not, at any temperature that the paper tried, unless one foreign solid stayed favoured. The figures are rev-vdW-DF2's. Its new cases are too few for a pass. Of 6 processes that grew the metal, it grew it in 3, but all of those are just old cases with one more dose. In 6 that grew an oxide or a nitride, it grew no metal, but nothing else either. For 7 precursors, its temperatures of decomposition were a mean 219 K from the published ones (42% of the absolute temperature; +162 K with its sign), or 120 K (23%; +40 K) if their carbon can become graphite, against 85 K for guessing their median. Many of the published ones are only upper bounds, and one is disputed. On the old cases, which are no test of the changes, it grew the metal in 19 of the 24 that did (RPBE in 4, and rev-vdW-DF2 in 2 if every adsorbate crowds every other), and wrongly in 3 of the 11 that didn't. It was off by 78 K (16%; +58 K) in 18 lowest reported temperatures of growth, against 47 K for guessing, and by 267 K (50%; +255 K) in 8 of decomposition, or 126 K (24%; +37 K) with graphite, against 86 K. Temperatures outside 50 to 650 °C count as those ends, and without graphite 9 of the 15 precursors didn't decompose below 650 °C. Most of the processes that grew the metal burn the ligands of Ru, Rh or Ir, and none confirms the model's growth from a chloride, or of a silicide or an aluminide. The model also missed our pass mark on published processes for Co, Cu, Ni, Pt, W and four nitrides, with no silicide or aluminide among them. They were listed beforehand, but the model was then changed after runs on closely related cycles, and a few weren't calculated. In rev-vdW-DF2 it grew the metal in 13 of 15 that did (7 if every adsorbate crowds every other, and 4 in RPBE), though two of those were only a Cu precursor's own decomposition. The count stayed at 13 until more of nitrogen's steps were added, which made it 14, but that came after these results had been seen, so the gain is no test. It grew the metal in just 2 of 12 more that had been set aside as poorer tests. It grew a conducting nitride in 2 of 10 that did, and only from 450 °C. Of 28 that gave an oxide, another nitride or nothing, it wrongly grew the conductor in 11 (4 with that crowding), and nothing in 14. With O₂ or O₃ as the only co-reactant, all 12 processes of Co, Cu, Ni and W really gave oxides, but it gave the metal in 7. It was off by a mean 122 K (23% of the absolute temperature; +89 K with its sign) in 11 lowest reported temperatures of growth, most of all on the nitrides, against 79 K for guessing their median. In 11 temperatures of decomposition, many only bounds and none on Cu or Ni, it was off by 264 K (51%; +264 K), or 135 K (26%; +84 K) with graphite, against 66 K. Those figures count as 650 °C the 2 that didn't grow below that, and the 7 that didn't decompose (1 with graphite)."], "members": [{"member": "CH3OH", "note": "As the precursor lands, a ligand already lets go of much of its hold on the metal, so its binding includes that, and its first barriers aren't those of the whole molecule. Whether a search finds such a form is partly chance, and can make similar precursors' binding differ by over 2 eV. The precursor's carbon has no sink in the model's main runs, so any that stays shuts the face, and limits the growth by assumption. A lack of deposition by the precursor alone, or a window's upper end, is therefore no sign that it's stable. In the other limit, if its carbon can also become graphite with no barrier, which may be too easy, the precursor alone first goes on depositing at 200 °C in rev-vdW-DF2. Only bare C atoms and chains become graphite, so any other fragments can jam the face, and delay that by over 100 K. Near or below the simulated amounts of C*, DFT's layers rebuild the face or react, so their saturation is unsure, and a real face may go on reacting.", "rev-vdW-DF2": 0.0, "r²SCAN+rVV10": 0.0, "optB88-vdW": 0.0, "RPBE": 0.0}, {"member": "H2", "note": "With shared crowding, 0 K. The precursor's own deposition leaves 100 K of rev-vdW-DF2's window if its carbon can also become graphite with no barrier. At 250 °C rev-vdW-DF2 favours solid C after Rh(CH2CHCH2)3, by 0.79 eV an atom. The model keeps such atoms on top, for another dose to remove, so a real film may be less pure, or that solid. As the precursor lands, a ligand already lets go of much of its hold on the metal, so its binding includes that, and its first barriers aren't those of the whole molecule. Whether a search finds such a form is partly chance, and can make similar precursors' binding differ by over 2 eV. The precursor's carbon has no sink in the model's main runs, so any that stays shuts the face, and limits the growth by assumption. A lack of deposition by the precursor alone, or a window's upper end, is therefore no sign that it's stable. In the other limit, if its carbon can also become graphite with no barrier, which may be too easy, the precursor alone first goes on depositing at 200 °C in rev-vdW-DF2. Only bare C atoms and chains become graphite, so any other fragments can jam the face, and delay that by over 100 K. Near or below the simulated amounts of C*, DFT's layers rebuild the face or react, so their saturation is unsure, and a real face may go on reacting.", "rev-vdW-DF2": 325.0, "r²SCAN+rVV10": 325.0, "optB88-vdW": 50.0, "RPBE": 0.0}, {"member": "H2O", "note": "With shared crowding, 0 K. The precursor's own deposition leaves 0 K of rev-vdW-DF2's window if its carbon can also become graphite with no barrier. At 325 °C rev-vdW-DF2 favours solid C after Rh(CH2CHCH2)3, by 0.73 eV an atom. The model keeps such atoms on top, for another dose to remove, so a real film may be less pure, or that solid. As the precursor lands, a ligand already lets go of much of its hold on the metal, so its binding includes that, and its first barriers aren't those of the whole molecule. Whether a search finds such a form is partly chance, and can make similar precursors' binding differ by over 2 eV. The precursor's carbon has no sink in the model's main runs, so any that stays shuts the face, and limits the growth by assumption. A lack of deposition by the precursor alone, or a window's upper end, is therefore no sign that it's stable. In the other limit, if its carbon can also become graphite with no barrier, which may be too easy, the precursor alone first goes on depositing at 200 °C in rev-vdW-DF2. Only bare C atoms and chains become graphite, so any other fragments can jam the face, and delay that by over 100 K. Near or below the simulated amounts of C* and O*, DFT's layers rebuild the face or react, so their saturation is unsure, and a real face may go on reacting.", "rev-vdW-DF2": 200.0, "r²SCAN+rVV10": 150.0, "optB88-vdW": 200.0, "RPBE": 125.0}, {"member": "HCOOH", "note": "With shared crowding, 0 K. The precursor's own deposition leaves 0 K of rev-vdW-DF2's window if its carbon can also become graphite with no barrier. At 400 °C, in most or all of the last cycles, rev-vdW-DF2 favours solid C after Rh(CH2CHCH2)3, by 0.96 eV an atom. The model keeps such atoms on top, for another dose to remove, so a real film may be less pure, or that solid. As the precursor lands, a ligand already lets go of much of its hold on the metal, so its binding includes that, and its first barriers aren't those of the whole molecule. Whether a search finds such a form is partly chance, and can make similar precursors' binding differ by over 2 eV. The precursor's carbon has no sink in the model's main runs, so any that stays shuts the face, and limits the growth by assumption. A lack of deposition by the precursor alone, or a window's upper end, is therefore no sign that it's stable. In the other limit, if its carbon can also become graphite with no barrier, which may be too easy, the precursor alone first goes on depositing at 200 °C in rev-vdW-DF2. Only bare C atoms and chains become graphite, so any other fragments can jam the face, and delay that by over 100 K. At 325 to 400 °C in rev-vdW-DF2; 350 to 375 °C in optB88-vdW the cycles don't settle, but swing, and their mean is given. Such swings need the model's uniform layer, and may not be real. Near or below the simulated amounts of C*, DFT's layers rebuild the face or react, so their saturation is unsure, and a real face may go on reacting.", "rev-vdW-DF2": 25.0, "r²SCAN+rVV10": 0.0, "optB88-vdW": 0.0, "RPBE": 0.0}, {"member": "N2H4", "note": "As the precursor lands, a ligand already lets go of much of its hold on the metal, so its binding includes that, and its first barriers aren't those of the whole molecule. Whether a search finds such a form is partly chance, and can make similar precursors' binding differ by over 2 eV. The precursor's carbon has no sink in the model's main runs, so any that stays shuts the face, and limits the growth by assumption. A lack of deposition by the precursor alone, or a window's upper end, is therefore no sign that it's stable. In the other limit, if its carbon can also become graphite with no barrier, which may be too easy, the precursor alone first goes on depositing at 200 °C in rev-vdW-DF2. Only bare C atoms and chains become graphite, so any other fragments can jam the face, and delay that by over 100 K. Near or below the simulated amounts of C*, DFT's layers rebuild the face or react, so their saturation is unsure, and a real face may go on reacting.", "rev-vdW-DF2": 0.0, "r²SCAN+rVV10": 0.0, "optB88-vdW": 0.0, "RPBE": 0.0}, {"member": "NH3", "note": "As the precursor lands, a ligand already lets go of much of its hold on the metal, so its binding includes that, and its first barriers aren't those of the whole molecule. Whether a search finds such a form is partly chance, and can make similar precursors' binding differ by over 2 eV. The precursor's carbon has no sink in the model's main runs, so any that stays shuts the face, and limits the growth by assumption. A lack of deposition by the precursor alone, or a window's upper end, is therefore no sign that it's stable. In the other limit, if its carbon can also become graphite with no barrier, which may be too easy, the precursor alone first goes on depositing at 200 °C in rev-vdW-DF2. Only bare C atoms and chains become graphite, so any other fragments can jam the face, and delay that by over 100 K. Near or below the simulated amounts of C* and N*, DFT's layers rebuild the face or react, so their saturation is unsure, and a real face may go on reacting.", "rev-vdW-DF2": 0.0, "r²SCAN+rVV10": 0.0, "optB88-vdW": 0.0, "RPBE": 0.0}, {"member": "O2", "note": "With shared crowding, 75 K. The precursor's own deposition leaves 150 K of rev-vdW-DF2's window if its carbon can also become graphite with no barrier. At 225 °C rev-vdW-DF2 favours solid C after Rh(CH2CHCH2)3, by 0.74 eV an atom; and RhO2 after O2, by 0.50 eV an atom. The model keeps such atoms on top, for another dose to remove, so a real film may be less pure, or that solid. As the precursor lands, a ligand already lets go of much of its hold on the metal, so its binding includes that, and its first barriers aren't those of the whole molecule. Whether a search finds such a form is partly chance, and can make similar precursors' binding differ by over 2 eV. The precursor's carbon has no sink in the model's main runs, so any that stays shuts the face, and limits the growth by assumption. A lack of deposition by the precursor alone, or a window's upper end, is therefore no sign that it's stable. In the other limit, if its carbon can also become graphite with no barrier, which may be too easy, the precursor alone first goes on depositing at 200 °C in rev-vdW-DF2. Only bare C atoms and chains become graphite, so any other fragments can jam the face, and delay that by over 100 K. RhO2 leaves as fast as its vapour pressure in the model allows at 350 to 425 °C in RPBE. That rate is an upper bound, and the pressure can be several powers of ten off, so any etching, onset or end of growth there is unsure. Up to 400 °C the film is etched as RhO2 in only some functionals (400 °C in RPBE), so that may be their error. At 400 °C that gas's vapour pressure is about 1e-16 Pa in rev-vdW-DF2, 1e-21 Pa in r²SCAN+rVV10, 1e-17 Pa in optB88-vdW and 1e-4 Pa in RPBE. Near or below the simulated amounts of C* and O*, DFT's layers rebuild the face or react, so their saturation is unsure, and a real face may go on reacting.", "rev-vdW-DF2": 375.0, "r²SCAN+rVV10": 375.0, "optB88-vdW": 375.0, "RPBE": 300.0}, {"member": "O2 and then H2", "note": "With shared crowding, 325 K. The precursor's own deposition leaves 150 K of rev-vdW-DF2's window if its carbon can also become graphite with no barrier. At 225 °C rev-vdW-DF2 favours solid C after Rh(CH2CHCH2)3, by 0.76 eV an atom; and RhO2 after O2, by 0.50 eV an atom. The model keeps such atoms on top, for another dose to remove, so a real film may be less pure, or that solid. As the precursor lands, a ligand already lets go of much of its hold on the metal, so its binding includes that, and its first barriers aren't those of the whole molecule. Whether a search finds such a form is partly chance, and can make similar precursors' binding differ by over 2 eV. The precursor's carbon has no sink in the model's main runs, so any that stays shuts the face, and limits the growth by assumption. A lack of deposition by the precursor alone, or a window's upper end, is therefore no sign that it's stable. In the other limit, if its carbon can also become graphite with no barrier, which may be too easy, the precursor alone first goes on depositing at 200 °C in rev-vdW-DF2. Only bare C atoms and chains become graphite, so any other fragments can jam the face, and delay that by over 100 K. RhO2 leaves as fast as its vapour pressure in the model allows at 350 to 425 °C in RPBE. That rate is an upper bound, and the pressure can be several powers of ten off, so any etching, onset or end of growth there is unsure. Up to 400 °C the film is etched as RhO2 in only some functionals (400 °C in RPBE), so that may be their error. At 400 °C that gas's vapour pressure is about 1e-16 Pa in rev-vdW-DF2, 1e-21 Pa in r²SCAN+rVV10, 1e-17 Pa in optB88-vdW and 1e-4 Pa in RPBE. Near or below the simulated amounts of C* and O*, DFT's layers rebuild the face or react, so their saturation is unsure, and a real face may go on reacting.", "rev-vdW-DF2": 375.0, "r²SCAN+rVV10": 375.0, "optB88-vdW": 375.0, "RPBE": 325.0}, {"member": "O3", "note": "With shared crowding, 75 K. The precursor's own deposition leaves 150 K of rev-vdW-DF2's window if its carbon can also become graphite with no barrier. At 225 °C rev-vdW-DF2 favours solid C after Rh(CH2CHCH2)3, by 0.74 eV an atom; and RhO2 after O3, by 0.50 eV an atom. The model keeps such atoms on top, for another dose to remove, so a real film may be less pure, or that solid. As the precursor lands, a ligand already lets go of much of its hold on the metal, so its binding includes that, and its first barriers aren't those of the whole molecule. Whether a search finds such a form is partly chance, and can make similar precursors' binding differ by over 2 eV. The precursor's carbon has no sink in the model's main runs, so any that stays shuts the face, and limits the growth by assumption. A lack of deposition by the precursor alone, or a window's upper end, is therefore no sign that it's stable. In the other limit, if its carbon can also become graphite with no barrier, which may be too easy, the precursor alone first goes on depositing at 200 °C in rev-vdW-DF2. Only bare C atoms and chains become graphite, so any other fragments can jam the face, and delay that by over 100 K. RhO2 leaves as fast as its vapour pressure in the model allows at 350 to 450 °C in RPBE. That rate is an upper bound, and the pressure can be several powers of ten off, so any etching, onset or end of growth there is unsure. Up to 400 °C the film is etched as RhO2 in only some functionals (400 °C in RPBE), so that may be their error. At 400 °C that gas's vapour pressure is about 1e-16 Pa in rev-vdW-DF2, 1e-21 Pa in r²SCAN+rVV10, 1e-17 Pa in optB88-vdW and 1e-4 Pa in RPBE. Near or below the simulated amounts of C* and O*, DFT's layers rebuild the face or react, so their saturation is unsure, and a real face may go on reacting.", "rev-vdW-DF2": 375.0, "r²SCAN+rVV10": 375.0, "optB88-vdW": 375.0, "RPBE": 300.0}, {"member": "O3 and then H2", "note": "With shared crowding, 325 K. The precursor's own deposition leaves 150 K of rev-vdW-DF2's window if its carbon can also become graphite with no barrier. At 225 °C rev-vdW-DF2 favours solid C after Rh(CH2CHCH2)3, by 0.76 eV an atom; and RhO2 after O3, by 0.50 eV an atom. The model keeps such atoms on top, for another dose to remove, so a real film may be less pure, or that solid. As the precursor lands, a ligand already lets go of much of its hold on the metal, so its binding includes that, and its first barriers aren't those of the whole molecule. Whether a search finds such a form is partly chance, and can make similar precursors' binding differ by over 2 eV. The precursor's carbon has no sink in the model's main runs, so any that stays shuts the face, and limits the growth by assumption. A lack of deposition by the precursor alone, or a window's upper end, is therefore no sign that it's stable. In the other limit, if its carbon can also become graphite with no barrier, which may be too easy, the precursor alone first goes on depositing at 200 °C in rev-vdW-DF2. Only bare C atoms and chains become graphite, so any other fragments can jam the face, and delay that by over 100 K. RhO2 leaves as fast as its vapour pressure in the model allows at 350 to 450 °C in RPBE. That rate is an upper bound, and the pressure can be several powers of ten off, so any etching, onset or end of growth there is unsure. Up to 400 °C the film is etched as RhO2 in only some functionals (400 °C in RPBE), so that may be their error. At 400 °C that gas's vapour pressure is about 1e-16 Pa in rev-vdW-DF2, 1e-21 Pa in r²SCAN+rVV10, 1e-17 Pa in optB88-vdW and 1e-4 Pa in RPBE. Near or below the simulated amounts of C* and O*, DFT's layers rebuild the face or react, so their saturation is unsure, and a real face may go on reacting.", "rev-vdW-DF2": 375.0, "r²SCAN+rVV10": 375.0, "optB88-vdW": 375.0, "RPBE": 325.0}], "agreement": {"margin": 25.0, "all methods but RPBE": {"on_each_member's_sign": {"agree": 6, "disagree": 0, "too_close_to_tell": 4}, "on_each_pair's_order": {"agree": 32, "disagree": 1, "too_close_to_tell": 12}}, "all methods": {"on_each_member's_sign": {"agree": 5, "disagree": 0, "too_close_to_tell": 5}, "on_each_pair's_order": {"agree": 28, "disagree": 1, "too_close_to_tell": 16}}, "r²SCAN+rVV10 against rev-vdW-DF2": {"on_each_member's_sign": {"agree": 6, "disagree": 0, "too_close_to_tell": 4}, "on_each_pair's_order": {"agree": 33, "disagree": 0, "too_close_to_tell": 12}, "mean_difference": -7.5, "mean_absolute_difference_as_percent_of_the_mean_size": 3.7, "mean_absolute_difference_in_changes_between_members_as_percent_of_their_mean_size": 6.9}, "optB88-vdW against rev-vdW-DF2": {"on_each_member's_sign": {"agree": 6, "disagree": 0, "too_close_to_tell": 4}, "on_each_pair's_order": {"agree": 32, "disagree": 1, "too_close_to_tell": 12}, "mean_difference": -30.0, "mean_absolute_difference_as_percent_of_the_mean_size": 14.6, "mean_absolute_difference_in_changes_between_members_as_percent_of_their_mean_size": 29.3}, "RPBE against rev-vdW-DF2": {"on_each_member's_sign": {"agree": 5, "disagree": 0, "too_close_to_tell": 5}, "on_each_pair's_order": {"agree": 28, "disagree": 1, "too_close_to_tell": 16}, "mean_difference": -67.5, "mean_absolute_difference_as_percent_of_the_mean_size": 32.9, "mean_absolute_difference_in_changes_between_members_as_percent_of_their_mean_size": 43.9}}}]}